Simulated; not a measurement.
{"material": "Pm-3m NbIr₃(111) on P-3m1 HfS₂(0001)", "family": "metals on semiconductors and insulators", "design": {"substrate": "HfS2", "film": "NbIr3", "fit": 1}, "method": "One abrupt interface between two stoichiometric slabs in vacuum, at 0 K, with the film strained to the substrate. Indices are on the axes of each space group's standard setting. Each crystal was relaxed beforehand in r²SCAN+rVV10 in VASP. The learned potential PET-MAD ranked its faces and endings, and with D3 chose the arrangement, and but for magnetic metals and some other magnets set the film's thinning and inner displacements and each slab's far face, which DFT holds as they are. r²SCAN+rVV10 in our DFT code (PAW, 480 eV, dipole correction) relaxed up to 6 Å on each side of the interface, and the same atoms of each slab alone, for up to three pairs of endings. The values are those of the pair with the highest work of separation less the cost of its two cuts, which is the potential's less what the bare slabs gain in DFT. Band edges are those of the unstrained bulk crystals in HSE06, plus any spin–orbit shift from r²SCAN in VASP, lined up by the atoms' potentials in each slab's middle, and followed to the interface along any field there.", "check_against_measurements": {"summary": "The barriers were compared with published measurements on 249 pairs, whatever face was measured and with a pair's two barriers related by its measured gap, and were 0.45 eV off for electrons and 0.53 for holes (root mean square), with the largest misses on wide gaps. Their differences between two substrates under one metal beat predicting none, though for electrons only narrowly without the gaps of over 5 eV, but those between two metals on one substrate didn't: they were 0.44 eV off against 0.38, though 70% of those measured at 0.2 eV or more had the right sign. The works were compared with those of 62 pairs, mostly from liquid drops on ceramics or glass and then raised by 28% (the median by which the solid metals' calculated surface energies exceed their liquids' measured surface tensions), and were 0.76 J/m² too high on average, most of all on nitrides, SiC and diamond, and their differences were worse than predicting none (1.04 against 0.54 J/m²). The dipole is unchecked. Where two metals' barriers were calculated to differ by 0.65 eV or more, the measured difference was typically a third of that, so a ranking of metals is the calculation's, and may not hold in real contacts. The 25 electron barriers that were calculated at 0.6 eV or less, with 1.5 eV or more for holes, were 0.5 eV too low on average. About a fifth of the library was added after this comparison: most of its magnets, ordered alloys and semimetals, every crystal of over 24 atoms, and those with Pr, Nd or a noble gas. Eleven electron barriers with those metals, seven of them Cr's, were then 0.77 eV off, or 0.43 without Cr on BN, which was 2.2 eV too low. Three more were stopped unfinished.", "properties": {"electron barrier": {"bar": "missed, with an error in a change of substrate of 0.63 eV, against a bar of 0.40 and 1.31 for predicting no change", "least_change_taken_as_resolved": "0.65 eV"}, "hole barrier": {"bar": "missed, with an error in a change of substrate of 0.80 eV, against a bar of 0.40 and 1.71 for predicting no change", "least_change_taken_as_resolved": "0.8 eV"}}, "failed": {"a barrier's change between two metals on one substrate": "an error of 0.44 eV, against a bar of 0.40 and 0.38 for predicting no change", "work of separation": "an error in a change of 1.04 J/m², against a bar of 0.45 and 0.54 for predicting no change"}}, "known_limit": "Against measurements of liquid metals on crystals with a gap, this method's works of separation did worse than predicting no change. They are those of ideal, clean faces, and can be many times the measured ones, above all on diamond, SiC and nitrides.", "warnings": ["Nothing tests how far the two crystals would react in time, or whether this interface could be grown. Other faces, endings or oxygen contents can give very different values."], "caution": "Some of these results are doubtful; see the notes after them.", "substrate": {"formula": "HfS2", "space_group": "P-3m1", "lattice_lengths_A": [3.63, 3.63, 5.885], "face": "(0001)", "cells_in_the_ending": 1, "outer_planes_before_relaxing": "S, Hf at 1.4 Å, S at 2.9 Å", "on_the_relaxed_bare_face": "each element's outermost atom lies at a depth of 0.0 Å for S and 1.4 Å for Hf", "hse06_gap_eV": 1.85, "r2scan_rvv10_gap_without_spin_orbit_coupling_eV": 1.33, "spin_orbit_coupling_included": true, "bare_ionisation_energy_eV": 6.81, "bare_electron_affinity_eV": 4.96}, "film": {"formula": "NbIr3", "space_group": "Pm-3m", "lattice_lengths_A": [3.888, 3.888, 3.888], "face": "(111)", "cells_in_the_ending": 1, "outer_planes_before_relaxing": "NbIr₃, NbIr₃ at 2.2 Å", "on_the_relaxed_bare_face": "each element's outermost atom lies at a depth of 0.0 Å for Nb and 0.0 Å for Ir", "note": "The lattice lengths are the unstrained crystal's, and the bare levels the strained film's.", "bare_work_function_eV": 5.31}, "fit": "3 cells of NbIr₃(111) on 7 of HfS₂(0001), with [1-21] along [5-4-10], in 79.9 Å² and 156 atoms; the film is strained by +0.9% and +0.9% in the plane and −0.2% along its normal", "values": {"electron_barrier_eV": 0.24, "hole_barrier_eV": 1.61, "work_of_separation_J_per_m2": 1.36, "shortest_distance_across_A": 2.31, "interface_dipole_eV": 0.11}, "standard_errors": {"electron_barrier_eV": 0.2, "hole_barrier_eV": 0.2, "interface_dipole_eV": 0.2}, "definitions": {"electron_barrier_eV": "The substrate's conduction edge less the Fermi level.", "hole_barrier_eV": "The Fermi level less the substrate's valence edge.", "work_of_separation_J_per_m2": "The energy to part the interface into two relaxed slabs, with the film still strained.", "shortest_distance_across_A": "The shortest distance between an atom of the substrate and one of the film.", "interface_dipole_eV": "How far joining raises the film's levels against the substrate's, from where a common vacuum level puts them.", "standard_errors": "Rough allowances for tied endings, a field in a slab, charge in r²SCAN's bands or a semimetal's gap on the k-mesh. They aren't statistical, and leave out the method's own error."}, "search": ["the learned potential PET-MAD, with D3's dispersion, relaxed 32 placings, and has a work of separation of 1.55 J/m² for this one", "HfS₂ ends, before relaxing and in one cell of its face, in S, Hf at 1.4 Å, S at 2.9 Å", "NbIr₃ ends, before relaxing and in one cell of its face, in NbIr₃, NbIr₃ at 2.2 Å"], "other_endings": [], "bonding": "shortest distance across 2.31 Å (Ir–S, the film's atom first); contacts within 1.17 times their covalent radii and 0.7 Å of both atoms' shortest: Ir–S 11.3 per nm² at 2.31–2.57 Å, Nb–S 5.0 per nm² at 2.49–2.87 Å", "structure": {"cell_A": [[-1.815, 9.431, 0.0], [-7.26, -6.287, 0.0], [0.0, 0.0, 48.0]], "symbols": "S Hf S S Hf S S Hf S S Hf S S Hf S S Hf S S Hf S S Hf S S Hf S S Hf S S Hf S S Hf S S Hf S S Hf S S Hf S S Hf S S Hf S S Hf S S Hf S S Hf S S Hf S S Hf S S Hf S S Hf S S Hf S S Hf S S Hf S S Hf S Nb Ir Ir Ir Nb Ir Ir Ir Nb Ir Ir Ir Nb Ir Ir Ir Nb Ir Ir Ir Nb Ir Ir Ir Nb Ir Ir Ir Nb Ir Ir Ir Nb Ir Ir Ir Nb Ir Ir Ir Nb Ir Ir Ir Nb Ir Ir Ir Nb Ir Ir Ir Nb Ir Ir Ir Nb Ir Ir Ir Nb Ir Ir Ir Nb Ir Ir Ir Nb Ir Ir Ir", "substrate_atoms": 84, "positions_from_the_learned_potential_A": [[-3.63, -2.1, 7.14], [-5.45, -3.16, 8.57], [-5.45, -1.06, 10.01], [-3.63, -2.1, 13.02], [-5.44, -3.14, 14.45], [-5.44, -1.05, 15.89], [-3.63, -2.1, 18.9], [-5.44, -3.14, 20.34], [-5.44, -1.05, 21.78], [-3.79, -2.04, 24.68], [-5.39, -3.07, 26.4], [-5.32, -0.88, 27.79], [-5.45, 1.04, 7.14], [-7.27, -0.01, 8.57], [-7.26, 2.09, 10.01], [-5.44, 1.05, 13.02], [-7.26, 0.0, 14.45], [-7.26, 2.1, 15.89], [-5.44, 1.05, 18.9], [-7.26, 0.0, 20.34], [-7.26, 2.1, 21.78], [-5.46, 1.07, 24.73], [-7.19, 0.07, 26.27], [-7.12, 2.17, 27.78], [-1.82, 1.04, 7.14], [-3.64, -0.01, 8.57], [-3.63, 2.09, 10.01], [-1.81, 1.05, 13.02], [-3.63, 0.0, 14.45], [-3.63, 2.1, 15.89], [-1.81, 1.05, 18.9], [-3.63, 0.0, 20.34], [-3.63, 2.1, 21.78], [-1.69, 0.99, 24.76], [-3.62, 0.06, 26.1], [-3.5, 2.17, 27.58], [-3.63, 4.18, 7.14], [-5.45, 3.13, 8.57], [-5.45, 5.23, 10.01], [-3.63, 4.19, 13.02], [-5.44, 3.14, 14.45], [-5.44, 5.24, 15.89], [-3.63, 4.19, 18.9], [-5.44, 3.14, 20.34], [-5.44, 5.24, 21.78], [-3.64, 4.12, 24.56], [-5.45, 3.17, 26.1], [-5.21, 5.26, 27.49], [-7.26, 4.18, 7.14], [-1.82, 9.42, 8.57], [-7.26, -4.2, 10.01], [-7.26, 4.19, 13.02], [0.0, 0.0, 14.45], [-7.26, -4.19, 15.89], [-7.26, 4.19, 18.9], [0.0, 0.0, 20.34], [-7.26, -4.19, 21.78], [-7.33, 4.3, 24.91], [-9.04, 3.17, 26.43], [-7.39, -4.04, 27.78], [-7.26, -2.1, 7.14], [-1.82, 3.13, 8.57], [-1.82, 5.23, 10.01], [-7.26, -2.1, 13.02], [-1.81, 3.14, 14.45], [-1.81, 5.24, 15.89], [-7.26, -2.1, 18.9], [-1.81, 3.14, 20.34], [-1.81, 5.24, 21.78], [-7.11, -2.02, 24.82], [-1.77, 3.16, 25.95], [-1.94, 5.3, 27.35], [-1.82, 7.33, 7.14], [-3.64, 6.27, 8.57], [-1.82, -1.06, 10.01], [-1.81, 7.33, 13.02], [-3.63, 6.29, 14.45], [-1.81, -1.05, 15.89], [-1.81, 7.33, 18.9], [-3.63, 6.29, 20.34], [-1.81, -1.05, 21.78], [-1.66, 7.51, 24.78], [-3.64, 6.34, 25.74], [-1.93, -1.23, 27.49], [-4.52, 3.52, 40.86], [-8.12, 0.4, 40.85], [-7.23, 2.96, 40.85], [-5.46, 0.91, 40.85], [-6.94, 1.43, 38.73], [-3.31, 4.57, 38.69], [-4.22, 1.95, 38.69], [-6.03, 4.04, 38.69], [-5.73, -4.86, 36.44], [-5.73, 2.47, 36.44], [-4.82, 5.09, 36.44], [-8.45, 1.95, 36.44], [-4.51, 3.52, 34.25], [-8.15, 0.37, 34.22], [-7.24, 3.0, 34.21], [-5.42, 0.9, 34.2], [-6.94, 1.41, 31.96], [-3.31, 4.57, 31.96], [-4.23, 1.93, 31.95], [-6.03, 4.05, 31.97], [-5.71, -4.84, 29.83], [-5.76, 2.46, 29.8], [-6.66, -0.18, 29.77], [-8.45, 1.94, 29.77], [-6.33, -1.72, 40.86], [-2.67, 1.45, 40.85], [-1.79, 4.0, 40.85], [-7.28, -4.33, 40.85], [-1.5, 2.48, 38.73], [-5.13, -0.67, 38.69], [-6.03, -3.29, 38.69], [-7.84, -1.2, 38.69], [-2.1, 5.62, 36.44], [-7.55, -2.77, 36.44], [-6.64, -0.15, 36.44], [-3.01, 3.0, 36.44], [-6.33, -1.71, 34.25], [-2.71, 1.42, 34.21], [-1.79, 4.05, 34.22], [-7.23, -4.34, 34.21], [-1.51, 2.47, 31.98], [-5.11, -0.67, 31.95], [-6.02, -3.3, 31.95], [-7.85, -1.19, 31.97], [-2.1, 5.6, 29.81], [-7.58, -2.78, 29.83], [-1.18, 0.92, 29.83], [-3.04, 2.98, 29.8], [-0.89, -0.67, 40.86], [-4.49, -3.79, 40.85], [-3.6, -1.23, 40.85], [-3.65, 6.15, 40.85], [-3.31, -2.76, 38.73], [-6.94, -5.91, 38.69], [-2.4, 7.19, 38.69], [-2.4, -0.15, 38.69], [-3.91, 0.38, 36.44], [-2.1, -1.72, 36.44], [-1.19, 0.9, 36.44], [-4.82, -2.24, 36.44], [-0.89, -0.67, 34.25], [-4.52, -3.82, 34.21], [-3.61, -1.19, 34.2], [-3.61, 6.14, 34.21], [-3.31, -2.76, 31.94], [-6.92, -5.92, 31.96], [-2.4, 7.19, 31.97], [-2.41, -0.14, 31.95], [-3.88, 0.4, 29.75], [-2.06, -1.68, 29.79], [-4.82, 5.1, 29.78], [-4.86, -2.27, 29.76]], "relaxed_positions_A": [[-3.63, -2.1, 7.14], [-5.45, -3.16, 8.57], [-5.45, -1.06, 10.01], [-3.63, -2.1, 13.02], [-5.44, -3.14, 14.45], [-5.44, -1.05, 15.89], [-3.63, -2.1, 18.9], [-5.44, -3.14, 20.34], [-5.44, -1.05, 21.78], [-3.82, -2.05, 24.71], [-5.38, -3.1, 26.49], [-5.27, -0.87, 27.8], [-5.45, 1.04, 7.14], [-7.27, -0.01, 8.57], [-7.26, 2.09, 10.01], [-5.44, 1.05, 13.02], [-7.26, 0.0, 14.45], [-7.26, 2.1, 15.89], [-5.44, 1.05, 18.9], [-7.26, 0.0, 20.34], [-7.26, 2.1, 21.78], [-5.51, 1.06, 24.75], [-7.21, 0.04, 26.38], [-7.1, 2.17, 27.83], [-1.82, 1.04, 7.14], [-3.64, -0.01, 8.57], [-3.63, 2.09, 10.01], [-1.81, 1.05, 13.02], [-3.63, 0.0, 14.45], [-3.63, 2.1, 15.89], [-1.81, 1.05, 18.9], [-3.63, 0.0, 20.34], [-3.63, 2.1, 21.78], [-1.68, 0.99, 24.77], [-3.63, 0.07, 26.09], [-3.5, 2.17, 27.57], [-3.63, 4.18, 7.14], [-5.45, 3.13, 8.57], [-5.45, 5.23, 10.01], [-3.63, 4.19, 13.02], [-5.44, 3.14, 14.45], [-5.44, 5.24, 15.89], [-3.63, 4.19, 18.9], [-5.44, 3.14, 20.34], [-5.44, 5.24, 21.78], [-3.67, 4.12, 24.56], [-5.48, 3.17, 26.13], [-5.18, 5.24, 27.52], [-7.26, 4.18, 7.14], [-1.82, 9.42, 8.57], [-7.26, -4.2, 10.01], [-7.26, 4.19, 13.02], [0.0, 0.0, 14.45], [-7.26, -4.19, 15.89], [-7.26, 4.19, 18.9], [0.0, 0.0, 20.34], [-7.26, -4.19, 21.78], [-7.34, 4.3, 24.94], [-9.05, 3.13, 26.46], [-7.44, -4.09, 27.84], [-7.26, -2.1, 7.14], [-1.82, 3.13, 8.57], [-1.82, 5.23, 10.01], [-7.26, -2.1, 13.02], [-1.81, 3.14, 14.45], [-1.81, 5.24, 15.89], [-7.26, -2.1, 18.9], [-1.81, 3.14, 20.34], [-1.81, 5.24, 21.78], [-7.12, -2.04, 24.89], [-1.82, 3.17, 25.93], [-2.01, 5.29, 27.35], [-1.82, 7.33, 7.14], [-3.64, 6.27, 8.57], [-1.82, -1.06, 10.01], [-1.81, 7.33, 13.02], [-3.63, 6.29, 14.45], [-1.81, -1.05, 15.89], [-1.81, 7.33, 18.9], [-3.63, 6.29, 20.34], [-1.81, -1.05, 21.78], [-1.65, 7.49, 24.8], [-3.64, 6.36, 25.75], [-1.94, -1.23, 27.5], [-4.51, 3.52, 40.88], [-8.11, 0.4, 40.87], [-7.23, 2.96, 40.87], [-5.46, 0.91, 40.87], [-6.94, 1.43, 38.75], [-3.31, 4.57, 38.7], [-4.21, 1.95, 38.71], [-6.02, 4.04, 38.7], [-5.73, -4.86, 36.46], [-5.73, 2.47, 36.46], [-4.82, 5.09, 36.45], [-8.45, 1.95, 36.46], [-4.51, 3.52, 34.28], [-8.15, 0.38, 34.23], [-7.24, 3.0, 34.22], [-5.43, 0.9, 34.22], [-6.93, 1.41, 31.94], [-3.3, 4.57, 31.97], [-4.22, 1.92, 31.98], [-6.03, 4.05, 32.0], [-5.7, -4.83, 29.83], [-5.74, 2.46, 29.82], [-6.66, -0.18, 29.77], [-8.44, 1.95, 29.78], [-6.33, -1.72, 40.88], [-2.67, 1.45, 40.87], [-1.78, 4.0, 40.87], [-7.27, -4.33, 40.87], [-1.49, 2.48, 38.75], [-5.12, -0.67, 38.7], [-6.03, -3.29, 38.71], [-7.84, -1.2, 38.7], [-2.1, 5.62, 36.46], [-7.54, -2.77, 36.46], [-6.63, -0.15, 36.45], [-3.0, 3.0, 36.46], [-6.33, -1.72, 34.28], [-2.7, 1.43, 34.23], [-1.8, 4.05, 34.23], [-7.24, -4.34, 34.22], [-1.49, 2.47, 31.96], [-5.11, -0.66, 31.97], [-6.0, -3.31, 31.98], [-7.84, -1.19, 31.98], [-2.09, 5.59, 29.82], [-7.56, -2.77, 29.84], [-1.17, 0.92, 29.84], [-3.05, 2.97, 29.82], [-0.88, -0.67, 40.88], [-4.48, -3.79, 40.87], [-3.6, -1.23, 40.87], [-3.64, 6.15, 40.87], [-3.31, -2.76, 38.75], [-6.94, -5.91, 38.7], [-2.4, 7.19, 38.71], [-2.39, -0.15, 38.7], [-3.91, 0.38, 36.46], [-2.1, -1.72, 36.46], [-1.19, 0.9, 36.45], [-4.82, -2.24, 36.46], [-0.89, -0.67, 34.27], [-4.51, -3.81, 34.22], [-3.6, -1.19, 34.22], [-3.61, 6.14, 34.22], [-3.3, -2.76, 31.92], [-6.9, -5.91, 31.98], [-2.38, 7.17, 31.98], [-2.41, -0.12, 31.97], [-3.88, 0.39, 29.79], [-2.06, -1.68, 29.8], [-4.8, 5.09, 29.79], [-4.84, -2.27, 29.77]], "largest_force_eV_per_A": 0.052}, "notes_on_the_results": {"warnings": ["The Fermi level has reached r²SCAN's own conduction band, whose carriers hold it back, so the barriers are less sure. The edges are read just behind the relaxed atoms."]}, "run_times": ["structure search with the learned potential PET-MAD and D3 (156 atoms): 214 s on 16 vCPUs (AMD EPYC).", "r²SCAN+rVV10 potentials and edges of a bulk crystal in our DFT code (3 atoms): 5 s on 16 vCPUs (AMD EPYC).", "HSE06 band edges of a bulk crystal in our DFT code (3 atoms): 8 s on 16 vCPUs (AMD EPYC).", "r²SCAN+rVV10 relaxation of a slab in our DFT code, 3 runs (72 to 156 atoms): 29 to 405 s each on 16 vCPUs (AMD EPYC).", "r²SCAN+rVV10 single point of a slab in our DFT code (156 atoms): 510 s on 60 vCPUs (Intel Xeon).", "r²SCAN+rVV10 single point of a slab in our DFT code, 2 runs (72 to 84 atoms): 90 to 191 s each on 16 vCPUs (AMD EPYC, Intel Xeon)."]}